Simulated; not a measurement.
{"formula": "Ca3Lu4O9", "space_group": "R3", "property": "surface energy and band edges", "of": {"face": "(1 0 -1 1)", "terminations": ["CaO, with O at 0.15 Å beneath it as cut", "O, with Lu at 0.43 Å and O at 0.54 Å beneath it as cut"]}, "method": {"name": "r²SCAN on a slab", "program": "dft"}, "notes": ["The cut breaks 14.7 Lu–O (2.15 to 2.42 Å) and 6.3 Ca–O (2.29 to 2.71 Å) bonds per nm², for the two new faces together.", "The slab's two sides differ, so its energy and stress are their means, and any pair of numbers is in the order of the terminations.", "The slab is bare and stoichiometric. A learned potential (PET-OMat) chose its cut.", "The remaining notes are on the crystal's structure and ground state.", "The gap in r²SCAN is typically 20 to 30% too narrow, by our tests."], "caution": "Some of these results are doubtful; see the notes after them.", "structure": {"cell": {"a": 5.705, "c": 24.493}, "sites": [["Ca", "3a", 0, 0, 0], ["Ca", "3a", 0, 0, 0.1749], ["Ca", "3a", 0, 0, 0.5614], ["Lu", "3a", 0, 0, 0.3054], ["Lu", "3a", 0, 0, 0.4308], ["Lu", "3a", 0, 0, 0.7431], ["Lu", "3a", 0, 0, 0.8702], ["O", "9b", 0.0246, 0.7167, 0.3701], ["O", "9b", 0.0585, 0.3444, 0.4793], ["O", "9b", 0.0575, 0.7159, 0.919]], "relaxed_in": "r²SCAN", "starting_structure": "a guess, made by putting other elements into another crystal's structure, and relaxing or resizing it with learned potentials", "slab": {"atoms": 80, "thickness_A": 24.2, "surface_cell": {"a": 5.71, "b": 8.8, "gamma": 108.9}}}, "values": {"mean_surface_energy_J_per_m2": null, "ionisation_energy_eV": null, "electron_affinity_eV": null}, "ground_state": {"method": "r²SCAN", "program": "dft", "energy_above_hull_meV_per_atom": 96, "magnetic_order": "none"}, "notes_on_the_results": {"notes": ["As cut, the slab has an electric field inside, from a polar cut or from charge that passes between its sides, and it wasn't relaxed. Another termination of this face needn't have one. Such a field tilts a slab's levels, and makes its energy depend on its thickness. So its figures are unreliable, and none is given as a value."], "on_the_method": {"known_error": "None applies, since it gives no value."}}, "run_times": {"this_property": ["The learned potential PET-OMat, first guess at the structure, which DFT may not use (16 atoms): 6 s on 4 vCPUs (AMD EPYC).", "The learned potential PET-OMat, screening and relaxations of candidate slabs, 6 runs (at most 128 atoms): from 92 s (1 face) to 7.6 min (15 faces) on 16 vCPUs, summing to 22 min.", "r²SCAN single point, 26 runs: from 26 s (32 atoms, 36 k-points) to 15 min (80 atoms, 70 k-points, cell with vacuum) on 16 vCPUs, summing to 2.3 h.", "r²SCAN single point, 6 runs (16 atoms): from 31 s (48 k-points) to 62 s (72 k-points) on 4 vCPUs (Intel Xeon), summing to 4.3 min.", "r²SCAN single point (192 atoms, 20 k-points, cell with vacuum): 37 min on 32 vCPUs (Intel Xeon).", "r²SCAN single point with band energies, 2 runs (16 atoms, bands at 1 k-point): 12 s (32 k-points) and 16 s (25 k-points) on 4 vCPUs (Intel Xeon).", "HSE06 single point with band energies (16 atoms, 25 k-points, bands at 1 k-point): 28 s on 16 vCPUs (Intel Xeon).", "Together these used 62 vCPU-hours.", "These runs were for 10 cuts of its faces together."]}}